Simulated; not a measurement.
{"formula": "Zn3Ta14S24", "space_group": "P1", "property": "Bader charges", "method": {"name": "r²SCAN, with Bader's analysis of the density", "program": "our DFT code", "known_error": "In our tests on over 100 crystals, our DFT code's and VASP's mean charges of an element differed by 0.01 e in the median, and by about 0.3 e at most, in perchlorates, where our DFT code's match a calculation with all the electrons."}, "notes": ["Sites are numbered by element in the order of the structure's list, and are given only where an element's atoms differ by 0.05 e or more.", "A Bader charge is not an oxidation state: in a salt it's usually smaller, and in an alloy it also counts how the atoms share the space.", "Our own script averages the atoms' charges, and gives any maximum of the density on a bond between two like atoms of a non-metal or metalloid to those atoms.", "Electrons between the atoms, as in an electride, count as an atom's unless the density has a maximum there.", "The values leave out spin–orbit coupling."], "caution": "The crystal's structure or ground state is in some doubt; see the notes after the results.", "structure": {"cell": {"a": 6.67, "b": 8.801, "c": 13.108, "alpha": 92.09, "beta": 97.8, "gamma": 101.48}, "sites": [["Zn", "1a", 0, 0, 0], ["Zn", "1a", 0.1808, 0.6464, 0.0014], ["Zn", "1a", 0.5901, 0.4174, 0.933], ["Ta", "1a", 0.0283, 0.3955, 0.715], ["Ta", "1a", 0.0736, 0.0046, 0.2247], ["Ta", "1a", 0.2016, 0.064, 0.7119], ["Ta", "1a", 0.2342, 0.6767, 0.2298], ["Ta", "1a", 0.3631, 0.7298, 0.7074], ["Ta", "1a", 0.396, 0.34, 0.2249], ["Ta", "1a", 0.52, 0.4019, 0.7114], ["Ta", "1a", 0.5627, 0.0075, 0.2218], ["Ta", "1a", 0.6564, 0.0593, 0.4698], ["Ta", "1a", 0.6913, 0.0632, 0.7145], ["Ta", "1a", 0.7365, 0.678, 0.2277], ["Ta", "1a", 0.8528, 0.724, 0.7087], ["Ta", "1a", 0.8974, 0.3422, 0.2227], ["Ta", "1a", 0.9387, 0.3454, 0.4691], ["S", "1a", 0.0419, 0.6004, 0.5884], ["S", "1a", 0.0492, 0.799, 0.347], ["S", "1a", 0.1189, 0.6334, 0.8292], ["S", "1a", 0.1406, 0.4363, 0.1037], ["S", "1a", 0.2078, 0.4617, 0.3486], ["S", "1a", 0.212, 0.2709, 0.591], ["S", "1a", 0.2761, 0.2923, 0.8367], ["S", "1a", 0.317, 0.1119, 0.1], ["S", "1a", 0.3813, 0.1334, 0.346], ["S", "1a", 0.3858, 0.9435, 0.5867], ["S", "1a", 0.4508, 0.9606, 0.8321], ["S", "1a", 0.483, 0.7747, 0.1037], ["S", "1a", 0.5435, 0.6053, 0.5878], ["S", "1a", 0.5509, 0.8034, 0.349], ["S", "1a", 0.6172, 0.6398, 0.8346], ["S", "1a", 0.6407, 0.4435, 0.1063], ["S", "1a", 0.7053, 0.2799, 0.595], ["S", "1a", 0.7079, 0.4637, 0.3459], ["S", "1a", 0.7879, 0.2958, 0.8365], ["S", "1a", 0.8036, 0.1101, 0.1015], ["S", "1a", 0.885, 0.9415, 0.5921], ["S", "1a", 0.8869, 0.1257, 0.3419], ["S", "1a", 0.9517, 0.9611, 0.8288], ["S", "1a", 0.9703, 0.7687, 0.1005]], "relaxed_in": "r²SCAN", "starting_structure": "a guess, made by putting other elements into another crystal's structure, and relaxing or resizing it with learned potentials"}, "values": {"mean_charges_e": {"Zn": 0.95, "Ta": 1.61, "S": -1.06}, "charges_of_unlike_sites_e": {"Ta1": 1.57, "Ta2": 1.57, "Ta3": 1.63, "Ta4": 1.62, "Ta5": 1.66, "Ta6": 1.61, "Ta7": 1.57, "Ta8": 1.59, "Ta9": 1.6, "Ta10": 1.62, "Ta11": 1.62, "Ta12": 1.63, "Ta13": 1.6, "Ta14": 1.6, "S1": -1.06, "S2": -0.95, "S3": -1.03, "S4": -1.05, "S5": -1.06, "S6": -1.09, "S7": -1.04, "S8": -1.03, "S9": -1.08, "S10": -1.06, "S11": -0.99, "S12": -1.04, "S13": -0.96, "S14": -1.05, "S15": -1.04, "S16": -1.03, "S17": -1.21, "S18": -1.08, "S19": -1.05, "S20": -1.03, "S21": -1.08, "S22": -1.21, "S23": -1.02, "S24": -1.09}, "mean_basin_volumes_Å3": {"Zn": 13.3, "Ta": 13.4, "S": 21.6}}, "ground_state": {"method": "r²SCAN", "program": "our DFT code", "energy_above_hull_meV_per_atom": 3, "magnetic_order": "none"}, "notes_on_the_results": {"notes": ["The remaining notes are on the crystal's structure and ground state.", "The ground state's bands, in r²SCAN, touch or overlap only slightly, and that functional can close a real gap."]}, "run_times": {"this_property": ["Our DFT code, r²SCAN single point with Bader charges (41 atoms, 140 k-points): 3.6 min on 16 vCPUs (AMD EPYC)."]}}